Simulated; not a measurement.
{"series": "Adsorption of SiH4 on H-ended (100) faces, beyond DFT", "what_changes": "the semiconductor", "about": "These values are gathered from the members' own records, and the series may have further members that aren't given here. A pair of members is compared in the methods that have both. The methods disagree on it if two put it in opposite orders, each by more than any stated margin, and it's otherwise too close to tell if one is within that margin. Signs are counted likewise. A percentage is null where the mean size is within the margin. Agreement between methods doesn't show that they're right.", "quantities": [{"quantity": "adsorption energy, in eV", "methods_and_checks": ["Plane-wave PAW DFT, with one adsorbate in a periodic slab's cell. A learned potential proposed the poses, r²SCAN+rVV10 relaxed the best, and the other functionals took its lowest structure, which they relaxed again on metals and left as it was elsewhere, so another form may be lower in them. Each value is for the lowest structure found in which the adsorbate stays whole, counted from the clean slab and the free adsorbate, and is negative for binding. A member that reacted in every start, or in effect in its lowest structure, is missing. Reactions weren't searched for and no barrier was calculated, so a member with no remark on a lower product may be only metastable too. Members can also differ in their cell, as each one's coverage shows, and unlike surfaces in their slab's thickness and in how fully they're ended. The methods beyond DFT are single points on r²SCAN+rVV10's structures. The RPA takes the whole slab and PBEsol's orbitals, and rSE adds renormalised single excitations. A CCSD(T)-corrected value is RPA+rSE's on the slab, or failing that r²SCAN+rVV10's, plus CCSD(T)'s difference from it on a capped cluster."], "members": [{"member": "diamond(100)-(2×1), with one H on each dimer atom", "note": "1.0 per nm²; no bond to the surface; in r²SCAN+rVV10 its class is unchecked against measurements; in CCSD(T) its class is unchecked against measurements", "CCSD(T)-corrected": -0.15, "RPA+rSE": -0.16, "RPA": -0.12, "r²SCAN+rVV10": -0.17, "rev-vdW-DF2": -0.16, "RPBE-D3": -0.16, "HSE06-D3": -0.21, "ωB97M-V": -0.21}, {"member": "Si(100)-(2×1), with one H on each dimer atom", "note": "0.8 per nm²; no bond to the surface; in r²SCAN+rVV10 its class is unchecked against measurements; in CCSD(T) its class is unchecked against measurements", "CCSD(T)-corrected": -0.21, "RPA+rSE": -0.21, "RPA": -0.15, "r²SCAN+rVV10": -0.19, "rev-vdW-DF2": -0.2, "RPBE-D3": -0.18, "HSE06-D3": -0.3, "ωB97M-V": -0.27}, {"member": "Si₀.₅Ge₀.₅(100)-(2×1), with one H on each dimer atom", "note": "0.8 per nm²; no bond to the surface; in r²SCAN+rVV10 its class is unchecked against measurements; in RPA+rSE its class is unchecked against measurements", "RPA+rSE": -0.22, "RPA": -0.17, "r²SCAN+rVV10": -0.2, "rev-vdW-DF2": -0.2, "RPBE-D3": -0.2, "HSE06-D3": -0.31, "ωB97M-V": -0.28}, {"member": "Ge(100)-(2×1), with one H on each dimer atom", "note": "0.8 per nm²; no bond to the surface; in r²SCAN+rVV10 its class is unchecked against measurements; in RPA+rSE its class is unchecked against measurements", "RPA+rSE": -0.23, "RPA": -0.17, "r²SCAN+rVV10": -0.21, "rev-vdW-DF2": -0.2, "RPBE-D3": -0.19, "HSE06-D3": -0.32, "ωB97M-V": -0.28}], "agreement": {"margin": 0.05, "all methods": {"on_each_member's_sign": {"agree": 4, "disagree": 0}, "on_each_pair's_order": {"agree": 0, "disagree": 0, "too_close_to_tell": 6}}, "RPA against RPA+rSE": {"on_each_member's_sign": {"agree": 4, "disagree": 0}, "on_each_pair's_order": {"agree": 0, "disagree": 0, "too_close_to_tell": 6}, "mean_difference": 0.0525, "mean_absolute_difference_as_percent_of_the_mean_size": 25.6, "mean_absolute_difference_in_changes_between_members_as_percent_of_their_mean_size": null}, "r²SCAN+rVV10 against RPA+rSE": {"on_each_member's_sign": {"agree": 4, "disagree": 0}, "on_each_pair's_order": {"agree": 0, "disagree": 0, "too_close_to_tell": 6}, "mean_difference": 0.0125, "mean_absolute_difference_as_percent_of_the_mean_size": 8.5, "mean_absolute_difference_in_changes_between_members_as_percent_of_their_mean_size": null}, "rev-vdW-DF2 against RPA+rSE": {"on_each_member's_sign": {"agree": 4, "disagree": 0}, "on_each_pair's_order": {"agree": 0, "disagree": 0, "too_close_to_tell": 6}, "mean_difference": 0.015, "mean_absolute_difference_as_percent_of_the_mean_size": 7.3, "mean_absolute_difference_in_changes_between_members_as_percent_of_their_mean_size": null}, "RPBE-D3 against RPA+rSE": {"on_each_member's_sign": {"agree": 4, "disagree": 0}, "on_each_pair's_order": {"agree": 0, "disagree": 0, "too_close_to_tell": 6}, "mean_difference": 0.0225, "mean_absolute_difference_as_percent_of_the_mean_size": 11.0, "mean_absolute_difference_in_changes_between_members_as_percent_of_their_mean_size": null}, "HSE06-D3 against RPA+rSE": {"on_each_member's_sign": {"agree": 4, "disagree": 0}, "on_each_pair's_order": {"agree": 2, "disagree": 0, "too_close_to_tell": 4}, "mean_difference": -0.08, "mean_absolute_difference_as_percent_of_the_mean_size": 39.0, "mean_absolute_difference_in_changes_between_members_as_percent_of_their_mean_size": null}, "ωB97M-V against RPA+rSE": {"on_each_member's_sign": {"agree": 4, "disagree": 0}, "on_each_pair's_order": {"agree": 2, "disagree": 0, "too_close_to_tell": 4}, "mean_difference": -0.055, "mean_absolute_difference_as_percent_of_the_mean_size": 26.8, "mean_absolute_difference_in_changes_between_members_as_percent_of_their_mean_size": null}, "CCSD(T)-corrected against RPA+rSE": {"on_each_member's_sign": {"agree": 2, "disagree": 0}, "on_each_pair's_order": {"agree": 0, "disagree": 0, "too_close_to_tell": 1}, "mean_difference": 0.005, "mean_absolute_difference_as_percent_of_the_mean_size": 2.7, "mean_absolute_difference_in_changes_between_members_as_percent_of_their_mean_size": null}}}]}